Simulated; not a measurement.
{"series": "Rh clusters on bare IrO₂(110)", "what_changes": "the number of atoms", "about": "These values are gathered from the members' own records, and the series may have further members that aren't given here. A pair of members is compared in the methods that have both. The methods disagree on it if two put it in opposite orders, each by more than any stated margin, and it's otherwise too close to tell if one is within that margin. Signs are counted likewise. A percentage is null where the mean size is within the margin. Agreement between methods doesn't show that they're right.", "quantities": [{"quantity": "heaped less flat, for the whole cluster (positive if flat is lower), in eV", "methods_and_checks": ["Slab DFT in our DFT code, on the lowest flat and heaped clusters that a search with learned potentials and DFT found. Each semilocal method relaxed those, and any hybrid's or VASP's values are single points. A positive binding is a gain. One that breaks or much stretches a bond of the slab counts as reacted, and is used only where no other was found, or where most clusters react. A cluster is heaped if an atom sits on top of others, or stands over 1.2 Å above one and clearly further from the slab, so an upright one counts. Any other is called flat, and can be tilted, puckered or even three-dimensional. Either may be a saddle. This method missed our own marks against measurements. In r²SCAN+rVV10, dimers' binding on metals had a median error of 47% (0.09 eV; always guessing the measured median gives 34%), too strong in 6 of 14, with the right sign in 10 of 11 changes over 0.1 eV. Lone atoms' binding, nearly all on metals, had a median error of 26% (0.53 eV; always guessing the measured median gives 15%), too strong in 21 of 26, with the right sign in 48 of 62 changes over 0.1 eV. Whether the flat cluster of six is the lower gave the observed wetting in 50 of 59 pairs, and wrongly said 'wets' in 9 and 'does not wet' in 0, while guessing that metals alone are wetted gets 50. No nitride, silica or passivated face was among these. The search can miss a form's lowest cluster, and the slab, its mesh or a sheet's cell can be too small. A search of twice the effort from another seed, on 25 random pairs whose surface mostly stays intact, ended over 0.1 eV lower for 8 of 129 structures and as much higher for 1 (by at most 1.2 eV, or 11% of that one's binding against free atoms). It found 6 forms that the first hadn't, and missed 3. With a denser mesh (and a metal one layer thicker) or a wider sheet, the binding per atom of 12 clusters of four against free atoms moved by at most 0.09 eV (2%). Heaped less flat moved by at most 0.11 eV (10% of its mean size), but for one case whose new search missed the lowest heap, by 2.0 eV."], "members": [{"member": "2 atoms", "note": "Its own record lists doubts.", "r²SCAN+rVV10": 3.63, "RPBE": 2.92, "PBEsol": 3.61}, {"member": "4 atoms", "note": "Its own record lists doubts.", "r²SCAN+rVV10": 0.93, "RPBE": 0.45, "PBEsol": 0.82}, {"member": "5 atoms", "note": "Its own record lists doubts.", "r²SCAN+rVV10": -0.6, "RPBE": -0.98, "PBEsol": -0.87}, {"member": "6 atoms", "note": "Its own record lists doubts.", "r²SCAN+rVV10": -0.13, "RPBE": -0.62, "PBEsol": -0.25}], "agreement": {"margin": 0.05, "all methods": {"on_each_member's_sign": {"agree": 4, "disagree": 0}, "on_each_pair's_order": {"agree": 6, "disagree": 0}}, "RPBE against r²SCAN+rVV10": {"on_each_member's_sign": {"agree": 4, "disagree": 0}, "on_each_pair's_order": {"agree": 6, "disagree": 0}, "mean_difference": -0.515, "mean_absolute_difference_as_percent_of_the_mean_size": 38.9, "mean_absolute_difference_in_changes_between_members_as_percent_of_their_mean_size": 7.3}, "PBEsol against r²SCAN+rVV10": {"on_each_member's_sign": {"agree": 4, "disagree": 0}, "on_each_pair's_order": {"agree": 6, "disagree": 0}, "mean_difference": -0.13, "mean_absolute_difference_as_percent_of_the_mean_size": 9.8, "mean_absolute_difference_in_changes_between_members_as_percent_of_their_mean_size": 5.5}}}, {"quantity": "binding of the last atom, against a lone adatom, in eV", "methods_and_checks": ["Slab DFT in our DFT code, on the lowest flat and heaped clusters that a search with learned potentials and DFT found. Each semilocal method relaxed those, and any hybrid's or VASP's values are single points. A positive binding is a gain. One that breaks or much stretches a bond of the slab counts as reacted, and is used only where no other was found, or where most clusters react. A cluster is heaped if an atom sits on top of others, or stands over 1.2 Å above one and clearly further from the slab, so an upright one counts. Any other is called flat, and can be tilted, puckered or even three-dimensional. Either may be a saddle. This method missed our own marks against measurements. In r²SCAN+rVV10, dimers' binding on metals had a median error of 47% (0.09 eV; always guessing the measured median gives 34%), too strong in 6 of 14, with the right sign in 10 of 11 changes over 0.1 eV. Lone atoms' binding, nearly all on metals, had a median error of 26% (0.53 eV; always guessing the measured median gives 15%), too strong in 21 of 26, with the right sign in 48 of 62 changes over 0.1 eV. Whether the flat cluster of six is the lower gave the observed wetting in 50 of 59 pairs, and wrongly said 'wets' in 9 and 'does not wet' in 0, while guessing that metals alone are wetted gets 50. No nitride, silica or passivated face was among these. The search can miss a form's lowest cluster, and the slab, its mesh or a sheet's cell can be too small. A search of twice the effort from another seed, on 25 random pairs whose surface mostly stays intact, ended over 0.1 eV lower for 8 of 129 structures and as much higher for 1 (by at most 1.2 eV, or 11% of that one's binding against free atoms). It found 6 forms that the first hadn't, and missed 3. With a denser mesh (and a metal one layer thicker) or a wider sheet, the binding per atom of 12 clusters of four against free atoms moved by at most 0.09 eV (2%). Heaped less flat moved by at most 0.11 eV (10% of its mean size), but for one case whose new search missed the lowest heap, by 2.0 eV."], "members": [{"member": "2 atoms", "note": "Its own record lists doubts.", "r²SCAN+rVV10": 1.0, "RPBE": 1.1, "PBEsol": 1.46}, {"member": "3 atoms", "note": "Its own record lists doubts.", "r²SCAN+rVV10": 0.56, "RPBE": 0.27, "PBEsol": 0.78}, {"member": "4 atoms", "note": "Its own record lists doubts.", "r²SCAN+rVV10": 1.48, "RPBE": 1.47, "PBEsol": 2.03}, {"member": "5 atoms", "note": "Its own record lists doubts.", "r²SCAN+rVV10": 1.04, "RPBE": 1.46, "PBEsol": 1.69}, {"member": "6 atoms", "note": "Its own record lists doubts.", "r²SCAN+rVV10": 0.52, "RPBE": 0.44, "PBEsol": 0.78}], "agreement": {"margin": 0.05, "all methods": {"on_each_member's_sign": {"agree": 5, "disagree": 0}, "on_each_pair's_order": {"agree": 7, "disagree": 0, "too_close_to_tell": 3}}, "RPBE against r²SCAN+rVV10": {"on_each_member's_sign": {"agree": 5, "disagree": 0}, "on_each_pair's_order": {"agree": 7, "disagree": 0, "too_close_to_tell": 3}, "mean_difference": 0.028, "mean_absolute_difference_as_percent_of_the_mean_size": 19.6, "mean_absolute_difference_in_changes_between_members_as_percent_of_their_mean_size": 66.7}, "PBEsol against r²SCAN+rVV10": {"on_each_member's_sign": {"agree": 5, "disagree": 0}, "on_each_pair's_order": {"agree": 8, "disagree": 0, "too_close_to_tell": 2}, "mean_difference": 0.428, "mean_absolute_difference_as_percent_of_the_mean_size": 46.5, "mean_absolute_difference_in_changes_between_members_as_percent_of_their_mean_size": 47.9}}}, {"quantity": "energy per atom over the bulk metal, in eV", "methods_and_checks": ["Slab DFT in our DFT code, on the lowest flat and heaped clusters that a search with learned potentials and DFT found. Each semilocal method relaxed those, and any hybrid's or VASP's values are single points. A positive binding is a gain. One that breaks or much stretches a bond of the slab counts as reacted, and is used only where no other was found, or where most clusters react. A cluster is heaped if an atom sits on top of others, or stands over 1.2 Å above one and clearly further from the slab, so an upright one counts. Any other is called flat, and can be tilted, puckered or even three-dimensional. Either may be a saddle. This method missed our own marks against measurements. In r²SCAN+rVV10, dimers' binding on metals had a median error of 47% (0.09 eV; always guessing the measured median gives 34%), too strong in 6 of 14, with the right sign in 10 of 11 changes over 0.1 eV. Lone atoms' binding, nearly all on metals, had a median error of 26% (0.53 eV; always guessing the measured median gives 15%), too strong in 21 of 26, with the right sign in 48 of 62 changes over 0.1 eV. Whether the flat cluster of six is the lower gave the observed wetting in 50 of 59 pairs, and wrongly said 'wets' in 9 and 'does not wet' in 0, while guessing that metals alone are wetted gets 50. No nitride, silica or passivated face was among these. The search can miss a form's lowest cluster, and the slab, its mesh or a sheet's cell can be too small. A search of twice the effort from another seed, on 25 random pairs whose surface mostly stays intact, ended over 0.1 eV lower for 8 of 129 structures and as much higher for 1 (by at most 1.2 eV, or 11% of that one's binding against free atoms). It found 6 forms that the first hadn't, and missed 3. With a denser mesh (and a metal one layer thicker) or a wider sheet, the binding per atom of 12 clusters of four against free atoms moved by at most 0.09 eV (2%). Heaped less flat moved by at most 0.11 eV (10% of its mean size), but for one case whose new search missed the lowest heap, by 2.0 eV."], "members": [{"member": "2 atoms", "note": "Its own record lists doubts.", "r²SCAN+rVV10": 1.33, "RPBE": 1.27, "PBEsol": 1.66}, {"member": "3 atoms", "note": "Its own record lists doubts.", "r²SCAN+rVV10": 1.31, "RPBE": 1.37, "PBEsol": 1.65}, {"member": "4 atoms", "note": "Its own record lists doubts.", "r²SCAN+rVV10": 1.07, "RPBE": 1.11, "PBEsol": 1.33}, {"member": "5 atoms", "note": "Its own record lists doubts.", "r²SCAN+rVV10": 1.01, "RPBE": 0.96, "PBEsol": 1.2}, {"member": "6 atoms", "note": "Its own record lists doubts.", "r²SCAN+rVV10": 1.06, "RPBE": 1.03, "PBEsol": 1.27}], "agreement": {"margin": 0.04, "all methods": {"on_each_member's_sign": {"agree": 5, "disagree": 0}, "on_each_pair's_order": {"agree": 8, "disagree": 0, "too_close_to_tell": 2}}, "RPBE against r²SCAN+rVV10": {"on_each_member's_sign": {"agree": 5, "disagree": 0}, "on_each_pair's_order": {"agree": 8, "disagree": 0, "too_close_to_tell": 2}, "mean_difference": -0.008, "mean_absolute_difference_as_percent_of_the_mean_size": 4.2, "mean_absolute_difference_in_changes_between_members_as_percent_of_their_mean_size": 37.1}, "PBEsol against r²SCAN+rVV10": {"on_each_member's_sign": {"agree": 5, "disagree": 0}, "on_each_pair's_order": {"agree": 8, "disagree": 0, "too_close_to_tell": 2}, "mean_difference": 0.266, "mean_absolute_difference_as_percent_of_the_mean_size": 23.0, "mean_absolute_difference_in_changes_between_members_as_percent_of_their_mean_size": 47.2}}}]}